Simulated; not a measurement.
{"formula": "Sr2Sb2O5", "space_group": "Pnma", "property": "phonon spectrum", "method": {"name": "harmonic phonons by finite displacements in r²SCAN", "program": "The DFT code for the forces and phonopy 4.13 for the interpolation, with our own scripts for the force constants and sums", "known_error": "In our tests of r²SCAN on insulators without moments, the highest optical frequency at Γ, without any longitudinal shift, was typically 1.3% from the measured one (91 crystals) and the entropy at 298 K 1.2% (62), with nine in ten within about 6 and 4%, but one soft polar mode was 30% too low."}, "notes": ["The force constants are from frozen waves at 8 distinct wavevectors, on a superlattice that is at least 12 Å across.", "The LO–TO splitting is from Born charges and ε∞ found by perturbation theory with r²SCAN.", "The optical frequencies at Γ are without the shift of the longitudinal modes.", "The sums over the modes are given whether or not the crystal survives to each temperature, and leave out anharmonicity and thermal expansion.", "An instability between the calculated wavevectors could be missed, as could a weak one to a uniform strain.", "The Debye temperature is that of a Debye spectrum with the same mean frequency, and can lie far from the usual one, which rests on the sound waves.", "The dispersion's lines are in the reciprocal axes of the conventional cell, and run from Γ up to the wave that doubles the primitive cell. A point with * is interpolated, which is least sure for the lowest branches, and can make a real mode imaginary. At ζ = 0 the longitudinal modes have their shift for that direction. Only the lowest and the highest modes are listed, and … stands for the rest.", "Wavevectors q are in the reciprocal axes of the conventional cell.", "The values leave out spin–orbit coupling.", "The remaining notes are on the crystal's structure and ground state.", "The gap in r²SCAN is typically 20 to 30% too narrow, by our tests."], "structure": {"cell": {"a": 14.174, "b": 6.091, "c": 7.637}, "sites": [["Sr", "4c", 0.0616, 0.25, 0.1245], ["Sr", "4c", 0.0702, 0.25, 0.6261], ["Sb", "4c", 0.3154, 0.25, 0.3777], ["Sb", "4c", 0.3207, 0.25, 0.8765], ["O", "4c", 0.2724, 0.25, 0.6286], ["O", "8d", 0.0864, 0.5181, 0.3693], ["O", "8d", 0.0915, 0.5183, 0.8806]], "relaxed_in": "r²SCAN", "starting_structure": "a guess, made by putting other elements into another crystal's structure, and relaxing or resizing it with learned potentials"}, "values": {"has_imaginary_modes": false, "highest_frequency_cm-1": 732, "optical_frequencies_at_gamma_cm-1": [31, 48, 52, 58, 60, 61, 68, 73, 73, 77, 80, 100, 100, 102, 102, 102, 103, 108, 108, 111, 112, 116, 119, 122, 124, 125, 131, 133, 134, 135, 139, 139, 142, 146, 154, 158, 169, 177, 177, 179, 181, 181, 183, 183, 185, 187, 194, 197, 198, 199, 199, 205, 209, 211, 212, 221, 227, 246, 246, 269, 270, 274, 277, 282, 283, 287, 290, 294, 296, 297, 299, 315, 317, 341, 341, 349, 351, 362, 366, 379, 392, 392, 399, 402, 422, 579, 579, 590, 590, 593, 599, 615, 615, 620, 620, 623, 628, 679, 679, 687, 694, 694, 718, 719, 731], "highest_longitudinal_frequency_at_gamma_cm-1": 732, "frequencies_at_zone_boundary_cm-1": {"q = (1/2, 0, 0)": [20, 20, 28, 28, 39, 39, 57, 57, 70, 70, 73, 73, 76, 76, 100, 100, 103, 103, 105, 105, 108, 108, 111, 111, 120, 120, 121, 121, 126, 126, 132, 132, 137, 137, 141, 141, 153, 153, 173, 173, 178, 178, 180, 180, 186, 186, 186, 186, 192, 192, 194, 194, 197, 197, 209, 209, 211, 211, 224, 224, 246, 246, 269, 269, 275, 275, 282, 282, 290, 290, 294, 294, 298, 298, 315, 315, 345, 345, 347, 347, 373, 373, 392, 392, 400, 400, 425, 425, 579, 579, 590, 590, 596, 596, 615, 615, 620, 620, 626, 626, 679, 679, 694, 694, 719, 719, 731, 731], "q = (0, 0, 1/2)": [39, 39, 52, 52, 60, 60, 70, 70, 75, 75, 80, 80, 81, 81, 95, 95, 95, 95, 99, 99, 110, 110, 119, 119, 122, 122, 124, 124, 134, 134, 136, 136, 141, 141, 144, 144, 153, 153, 155, 155, 171, 171, 177, 177, 178, 178, 180, 180, 185, 185, 187, 187, 197, 197, 200, 200, 208, 208, 222, 222, 263, 263, 263, 263, 285, 285, 286, 286, 290, 290, 299, 299, 302, 302, 326, 326, 342, 342, 353, 353, 365, 365, 385, 385, 385, 385, 405, 405, 601, 601, 603, 603, 606, 606, 622, 622, 627, 627, 640, 640, 682, 682, 701, 701, 712, 712, 713, 713], "q = (1/2, 0, 1/2)": [46, 46, 52, 52, 53, 53, 66, 66, 76, 76, 83, 83, 86, 86, 93, 93, 95, 95, 98, 98, 112, 112, 119, 119, 121, 121, 121, 121, 135, 135, 139, 139, 141, 141, 144, 144, 152, 152, 155, 155, 173, 173, 174, 174, 179, 179, 180, 180, 184, 184, 184, 184, 198, 198, 198, 198, 210, 210, 222, 222, 263, 263, 263, 263, 285, 285, 287, 287, 290, 290, 299, 299, 305, 305, 315, 315, 342, 342, 357, 357, 377, 377, 377, 377, 385, 385, 405, 405, 603, 603, 604, 604, 605, 605, 624, 624, 625, 625, 633, 633, 688, 688, 699, 699, 712, 712, 713, 713], "q = (0, 1/2, 0)": [54, 54, 59, 59, 61, 61, 63, 63, 70, 70, 76, 76, 81, 81, 86, 86, 98, 98, 99, 99, 100, 100, 112, 112, 119, 119, 119, 119, 122, 122, 124, 124, 145, 145, 146, 146, 160, 160, 162, 162, 180, 180, 180, 180, 185, 185, 186, 186, 192, 192, 200, 200, 221, 221, 222, 222, 241, 241, 245, 245, 257, 257, 259, 259, 283, 283, 284, 284, 291, 291, 294, 294, 317, 317, 317, 317, 342, 342, 349, 349, 366, 366, 369, 369, 375, 375, 378, 378, 582, 582, 582, 582, 626, 626, 626, 626, 657, 657, 678, 678, 684, 684, 684, 684, 692, 692, 701, 701], "q = (0, 1/2, 1/2)": [57, 57, 63, 63, 71, 71, 72, 72, 76, 76, 80, 80, 86, 86, 90, 90, 92, 92, 93, 93, 111, 111, 112, 112, 124, 124, 127, 127, 144, 144, 145, 145, 146, 146, 147, 147, 157, 157, 158, 158, 161, 161, 164, 164, 177, 177, 178, 178, 187, 187, 191, 191, 221, 221, 223, 223, 236, 236, 237, 237, 276, 276, 276, 276, 288, 288, 290, 290, 291, 291, 294, 294, 310, 310, 310, 310, 339, 339, 350, 350, 361, 361, 363, 363, 373, 373, 378, 378, 591, 591, 593, 593, 641, 641, 650, 650, 654, 654, 660, 660, 674, 674, 679, 679, 702, 702, 703, 703], "q = (1/2, 1/2, 0)": [57, 57, 57, 57, 60, 60, 60, 60, 73, 73, 73, 73, 83, 83, 83, 83, 99, 99, 99, 99, 106, 106, 106, 106, 119, 119, 119, 119, 124, 124, 124, 124, 145, 145, 145, 145, 161, 161, 161, 161, 180, 180, 180, 180, 186, 186, 186, 186, 196, 196, 196, 196, 221, 221, 221, 221, 243, 243, 243, 243, 258, 258, 258, 258, 284, 284, 284, 284, 292, 292, 292, 292, 317, 317, 317, 317, 345, 345, 345, 345, 368, 368, 368, 368, 376, 376, 376, 376, 582, 582, 582, 582, 626, 626, 626, 626, 666, 666, 666, 666, 684, 684, 684, 684, 698, 698, 698, 698], "q = (1/2, 1/2, 1/2)": [60, 60, 60, 60, 71, 71, 71, 71, 78, 78, 78, 78, 89, 89, 89, 89, 93, 93, 93, 93, 111, 111, 111, 111, 126, 126, 126, 126, 145, 145, 145, 145, 146, 146, 146, 146, 157, 157, 157, 157, 162, 162, 162, 162, 178, 178, 178, 178, 188, 188, 188, 188, 222, 222, 222, 222, 237, 237, 237, 237, 276, 276, 276, 276, 290, 290, 290, 290, 291, 291, 291, 291, 311, 311, 311, 311, 344, 344, 344, 344, 362, 362, 362, 362, 376, 376, 376, 376, 592, 592, 592, 592, 646, 646, 646, 646, 655, 655, 655, 655, 677, 677, 677, 677, 703, 703, 703, 703]}, "dispersion_cm-1": {"(ζ, 0, 0)": {"ζ = 0": [0, 0, 0, 31, 48, 52, 58, 60, 61, 68, 73, 73, 77, 80, 100, 100, 102, "…", 694, 718, 719, 731, 732], "ζ = 1/4*": [10, 14, 20, 27, 40, 53, 54, 60, 66, 68, 71, 75, 77, 78, 100, "…", 694, 718, 719, 731, 732], "ζ = 1/2": [20, 20, 28, 28, 39, 39, 57, 57, 69, 69, 73, 73, 76, 76, 100, 100, 103, 103, 105, 105, 109, 109, 111, 111, 120, 120, 121, 121, 126, 126, "…", 626, 626, 679, 679, 694, 694, 719, 719, 731, 731]}, "(0, ζ, 0)": {"ζ = 0": [0, 0, 0, 31, 48, 52, 58, 60, 61, 68, 73, 73, 77, 80, 100, 100, 102, "…", 694, 695, 718, 719, 731], "ζ = 1/4*": [33, 34, 42, 45, 56, 64, 65, 67, 68, 70, 72, 77, 88, 89, 90, "…", 691, 693, 702, 708, 725], "ζ = 1/2": [54, 54, 59, 59, 61, 61, 63, 63, 70, 70, 76, 76, 81, 81, 86, 86, 98, 98, 99, 99, 100, 100, 112, 112, 119, 119, 119, 119, 122, 122, "…", 678, 678, 684, 684, 684, 684, 692, 692, 701, 701]}, "(0, 0, ζ)": {"ζ = 0": [0, 0, 0, 31, 48, 52, 58, 60, 61, 68, 73, 73, 77, 80, 100, 100, 102, "…", 694, 703, 718, 719, 731], "ζ = 1/4*": [21, 27, 45, 52, 53, 53, 56, 64, 65, 77, 78, 79, 81, 87, 88, 88, "…", 700, 701, 717, 718, 721], "ζ = 1/2": [39, 39, 52, 52, 60, 60, 70, 70, 75, 75, 80, 80, 81, 81, 95, 95, 95, 95, 99, 99, 110, 110, 119, 119, 121, 121, 124, 124, 134, 134, "…", 640, 640, 682, 682, 701, 701, 712, 712, 713, 713]}}, "density_of_states": {"bin_width_cm-1": 40, "percent_of_modes": [1, 10, 13, 12, 13, 6, 5, 11, 4, 7, 1, 0, 0, 0, 3, 5, 3, 6, 0]}, "mean_frequency_cm-1": 279, "mean_frequency_by_element_cm-1": {"Sr": 136, "Sb": 169, "O": 380}, "debye_temperature_of_the_mean_frequency_K": 535, "widest_gap_cm-1": 152, "branch_groups": [{"branches": 76, "range_cm-1": [0, 326], "kinetic_energy_percent": {"O": 40, "Sr": 31, "Sb": 28}}, {"branches": 12, "range_cm-1": [338, 427], "kinetic_energy_percent": {"O": 93}}, {"branches": 20, "range_cm-1": [579, 732], "kinetic_energy_percent": {"O": 91}}], "zero_point_energy_meV_per_atom": 51.9, "vibrational_free_energy_meV_per_atom": {"50 K": 51, "100 K": 49, "200 K": 34, "298 K": 11, "600 K": -99, "1000 K": -302}, "vibrational_entropy_J_per_K_mol_atoms": {"50 K": 2.8, "100 K": 8.6, "200 K": 18.8, "298 K": 26.6, "600 K": 42.3, "1000 K": 54.6}, "isochoric_heat_capacity_J_per_K_mol_atoms": {"50 K": 5.4, "100 K": 11.6, "200 K": 17.9, "298 K": 20.8, "600 K": 23.7, "1000 K": 24.5}, "isochoric_specific_heat_at_298_K_J_per_g_K": 0.375, "mean_on_site_force_constant_N_per_m": {"Sr": 111, "Sb": 377, "O": 172}, "rms_displacement_along_one_axis_at_298_K_Å": {"Sr": 0.094, "Sb": 0.091, "O": 0.11}, "rms_displacement_along_one_axis_at_0_K_Å": {"Sr": 0.041, "Sb": 0.037, "O": 0.063}, "rms_displacement_by_axis_at_298_K_Å": {"Sr": {"a": 0.11, "b": 0.085, "c": 0.087}, "Sb": {"a": 0.095, "b": 0.091, "c": 0.087}, "O": {"a": 0.117, "b": 0.103, "c": 0.108}}}, "ground_state": {"method": "r²SCAN", "program": "dft", "energy_above_hull_meV_per_atom": 0, "magnetic_order": "none"}, "notes_on_the_results": {"notes": ["The zone's boundary is listed only where a wave doubles the cell. The softest mode there has 48% of its kinetic energy on Sb, 36% on Sr and 16% on O, and moves the atoms mostly along c."]}, "run_times": {"this_property": ["r²SCAN single point (36 atoms, 32 k-points): 55 s on 4 vCPUs (AMD EPYC).", "r²SCAN single point, 138 runs: from 12 s (36 atoms, 32 k-points) to 68 s (72 atoms, 16 k-points) on 16 vCPUs, summing to 87 min.", "r²SCAN DFPT permittivity and Born charges with their ground state (36 atoms, 24 k-points, further k-points of its own for the field's response): 3.9 min on 16 vCPUs (AMD EPYC).", "phonopy, phonon spectrum and thermal properties from given force constants (36 atoms): 8 s on 4 vCPUs (AMD EPYC).", "phonopy, phonon density of states from given force constants (36 atoms): 4 s on 4 vCPUs (AMD EPYC).", "phonopy, phonon dispersion from given force constants (36 atoms): 3 s on 4 vCPUs (AMD EPYC).", "Together these used 24 vCPU-hours."]}}